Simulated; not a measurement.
{"formula": "MnRhP2", "space_group": "Pmc2_1", "property": "orbital make-up of the electronic states", "method": {"name": "r²SCAN, with Löwdin's projections of the states", "program": "our DFT code", "known_error": "In our tests on 61 crystals, our DFT code and VASP agreed within 0.05 eV on a centre and 1 point on a share nine times in ten, but another choice of orbitals often changes a share by 10 to 60% of itself, and typically moves a centre by 0.1 eV, or by 0.3 for an early metal's d and 0.7 for a metal's p."}, "notes": ["Our DFT code projects the states on free atoms' orbitals, made orthogonal by Löwdin's method, and our own script averages over energy, so counts and shares are approximate.", "A shell's centre is the mean energy of the middle 80% of its filled states, over all its element's atoms, and its marks are the means around their 10% and 90% points. Its count includes its share of the bonds, so a formally empty shell has one too.", "Energies are from the Fermi level, and states are counted down to −12 eV, or −17 for P 3p. A shell may have gaps between its marks, so its centre is a mean and needn't be a level. Weight in a distant band can pull a mark far out, and the centre too.", "Densities of states are of both spins, and are converged to about 5%, except beside narrow peaks and in dips. Those at the Fermi level are averaged over about 0.1 eV, so beside a steep edge they take in its tail.", "The rest of the states lies in shells that aren't named, such as most elements' outer s, or in no orbital, as between the atoms. Most metals' empty p shells aren't projected on, so their neighbours' counts and shares take in part of that weight.", "The remaining notes are on the crystal's structure and ground state.", "r²SCAN can give a metal moments that are too large, or that the real one lacks, and can choose the wrong order."], "structure": {"cell": {"a": 3.372, "b": 5.919, "c": 5.367}, "sites": [["Mn", "2a", 0, 0.0405, 0], ["Rh", "2b", 0.5, 0.4409, 0.0017], ["P", "2a", 0, 0.3235, 0.3095], ["P", "2b", 0.5, 0.1646, 0.6992]], "relaxed_in": "r²SCAN", "starting_structure": "a guess, made by putting other elements into another crystal's structure, and relaxing or resizing it with learned potentials"}, "values": {"filled_shells": {"Mn 3d": {"electrons_per_atom": 5.8, "centre_eV": -2.91, "lower_mark_eV": -5.5, "upper_mark_eV": -0.8}, "Rh 4d": {"electrons_per_atom": 8.2, "centre_eV": -3.74, "lower_mark_eV": -6.5, "upper_mark_eV": -1.4}, "P 3p": {"electrons_per_atom": 3.5, "centre_eV": -4.98, "lower_mark_eV": -7.7, "upper_mark_eV": -1.8}}, "states_at_the_fermi_level_per_eV_per_atom": 0.38, "mean_states_per_eV_per_atom_in_ranges_from_the_fermi_level": {"−1.5 to 0 eV": 0.46, "−0.3 to 0 eV": 0.39, "0 to 0.3 eV": 0.43, "0 to 1.5 eV": 0.55}, "shares_at_the_fermi_level_percent": {"Mn 3d": 44, "Rh 4d": 24, "P 3p": 22, "the rest": 10}, "states_at_the_fermi_level_per_eV_per_atom_of_its_element": {"Mn 3d": 0.68, "Rh 4d": 0.37, "P 3p": 0.17}}, "ground_state": {"method": "r²SCAN", "program": "our DFT code", "energy_above_hull_meV_per_atom": 72, "magnetic_order": "antiferromagnetic"}, "notes_on_the_results": {"notes": ["Within 1.5 eV of the Fermi level the density of states, per eV and atom and averaged over about 0.1 eV, is highest (0.70) at +1.05 eV. Within 1.5 eV of the Fermi level it is lowest (0.36) at −0.10 eV."]}, "run_times": {"this_property": ["Our DFT code, r²SCAN single point with density of states (16 atoms, 231 k-points, 1,368-point k-mesh for the density of states, spin-polarised): 99 s on 16 vCPUs (AMD EPYC)."]}}